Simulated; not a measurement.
{"formula": "RaCa2Y6O12", "space_group": "P-6", "property": "orbital make-up of the electronic states", "method": {"name": "r²SCAN, with Löwdin's projections of the states", "program": "our DFT code", "known_error": "In our tests on 61 crystals, our DFT code and VASP agreed within 0.05 eV on a centre and 1 point on a share nine times in ten, but another choice of orbitals often changes a share by 10 to 60% of itself, and typically moves a centre by 0.1 eV, or by 0.3 for an early metal's d and 0.7 for a metal's p."}, "notes": ["Our DFT code projects the states on free atoms' orbitals, made orthogonal by Löwdin's method, and our own script averages over energy, so counts and shares are approximate.", "A shell's centre is the mean energy of the middle 80% of its filled states, over all its element's atoms, and its marks are the means around their 10% and 90% points. Its count includes its share of the bonds, so a formally empty shell has one too.", "What a shell has below the lowest energy that is counted, as in the 2s bands of N, O and F, is left out, so its count can be short.", "Energies are from the valence-band top, and states are counted down to −12 eV. A shell may have gaps between its marks, so its centre is a mean and needn't be a level. Weight in a distant band can pull a mark far out, and the centre too.", "The shares of the highest filled and the lowest empty state are means over any states that are degenerate with them. Those within 0.3 eV can differ, since a flatter band nearby can outweigh that state.", "The rest of the states lies in shells that aren't named, such as most elements' outer s, or in no orbital, as between the atoms. Most metals' empty p shells aren't projected on, so their neighbours' counts and shares take in part of that weight.", "The empty d shells of Ra and Ca are projected on for the shares, and not for the counts.", "The d shells of Ra, Ca and Y are wide enough to take in part of the neighbours' states, so their weight in the filled states can be too high.", "The values leave out spin–orbit coupling.", "The remaining notes are on the crystal's structure and ground state.", "Nearly all the compounds of Ra from which the hull is built are copies of like elements' compounds, so a missing competing phase is likelier than usual.", "The gap in r²SCAN is typically 20 to 30% too narrow, by our tests."], "structure": {"cell": {"a": 10.259, "c": 3.383}, "sites": [["Ra", "1a", 0, 0, 0], ["Ca", "1c", "1/3", "2/3", 0], ["Ca", "1f", "2/3", "1/3", 0.5], ["Y", "3j", 0.0021, 0.35, 0], ["Y", "3k", 0.3494, 0.3481, 0.5], ["O", "3j", 0.1138, 0.802, 0], ["O", "3j", 0.53, 0.3939, 0], ["O", "3k", 0.1313, 0.5267, 0.5], ["O", "3k", 0.2821, 0.1002, 0.5]], "relaxed_in": "r²SCAN", "starting_structure": "a guess, made by putting other elements into another crystal's structure, with its cell estimated from like compounds, by learned potentials and a fit to DFT's volumes"}, "values": {"filled_shells": {"Y 4d": {"electrons_per_atom": 1.2, "centre_eV": -1.87, "lower_mark_eV": -2.6, "upper_mark_eV": -0.9}, "O 2p": {"electrons_per_atom": 5.1, "centre_eV": -1.28, "lower_mark_eV": -2.4, "upper_mark_eV": -0.3}}, "shares_within_0.3_eV_of_the_valence_band_top_percent": {"O 2p": 94, "Y 4d": 2, "Ca 3d": 1, "the rest": 3}, "shares_within_0.3_eV_of_the_conduction_band_bottom_percent": {"Ra 6d": 63, "Y 4d": 14, "O 2p": 5, "Ca 3d": 3, "the rest": 15}, "shares_of_the_highest_filled_state_percent": {"O 2p": 96, "Ca 3d": 2, "the rest": 2}, "shares_of_the_lowest_empty_state_percent": {"Ra 6d": 56, "Y 4d": 16, "Ca 3d": 6, "O 2p": 4, "the rest": 18}}, "ground_state": {"method": "r²SCAN", "program": "our DFT code", "energy_above_hull_meV_per_atom": 35, "magnetic_order": "none"}, "run_times": {"this_property": ["Our DFT code, r²SCAN single point with density of states, 2 runs (21 atoms, 72 k-points, 784-point k-mesh for the density of states): 60 to 92 s each on 16 vCPUs (Intel Xeon).", "Of these, the runs added for the analysis of the shells (methods run: r²SCAN) used 16 vCPU-minutes.", "Of these, the runs added for the analysis of the band edges (methods run: r²SCAN) used 25 vCPU-minutes.", "A calculation may also rest on runs that weren't added for it."]}}